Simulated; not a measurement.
{"material": "I-42d MgSiAs₂(100) on C2/m MnPS₃(001)", "family": "junctions of semiconductors and insulators", "design": {"substrate": "MnPS3", "film": "MgSiAs2", "fit": 1}, "method": "One abrupt interface between two stoichiometric slabs in vacuum, at 0 K, with the film strained to the substrate. Indices are on the axes of each space group's standard setting. Each crystal was relaxed beforehand in r²SCAN+rVV10 in VASP. The learned potential PET-MAD ranked its faces and endings, and with D3 chose the arrangement, and but for magnetic metals and some other magnets set the film's thinning and inner displacements and each slab's far face, which DFT holds as they are. r²SCAN+rVV10 in our DFT code (PAW, 480 eV, dipole correction) relaxed up to 6 Å on each side of the interface, and the same atoms of each slab alone, for up to three pairs of endings. The values are those of the pair with the highest work of separation less the cost of its two cuts, which is the potential's less what the bare slabs gain in DFT. Band edges are those of the unstrained bulk crystals in HSE06, plus any spin–orbit shift from r²SCAN in VASP, lined up by the atoms' potentials in each slab's middle, and followed to the interface along any field there.", "check_against_measurements": {"summary": "The valence offsets were compared with published measurements on 103 pairs, whatever face was measured, and the conduction offsets on 40, many of them derived from measured gaps. They were 0.91 and 0.93 eV off (root mean square). Half of the valence offsets were within 0.38 eV, but 19 missed by over 1 eV, and the worst by 3.9 eV. Sorted afterwards, those with a face that is said to be made neutral by a partly filled plane, or with a warning of a field, did no better than predicting no change, and those with a gap of over 6 eV were about 1.2 eV off. The work and the dipole are unchecked. About a fifth of the library was added after this comparison: most of its magnets, ordered alloys and semimetals, every crystal of over 24 atoms, and those with Pr, Nd or a noble gas.", "properties": {"valence offset": {"bar": "missed, with a mean error in a change of 0.92 eV, against a bar of 0.35 and 1.76 for predicting no change", "least_change_taken_as_resolved": "0.95 eV"}, "conduction offset": {"bar": "missed, with a mean error in a change of 0.70 eV, against a bar of 0.35 and 1.42 for predicting no change", "least_change_taken_as_resolved": "0.95 eV"}}}, "warnings": ["HSE06 can miss a magnet's gap by over 1 eV. It makes those of iron(III)'s and chromium(III)'s oxides too wide, and those of manganese(II)'s compounds too narrow.", "Nothing tests how far the two crystals would react in time, or whether this interface could be grown. Other faces, endings or oxygen contents can give very different values."], "caution": "Some of these results are doubtful; see the notes after them.", "substrate": {"formula": "MnPS3", "space_group": "C2/m", "lattice_lengths_A": [6.027, 10.438, 6.794], "face": "(001)", "cells_in_the_ending": 1, "outer_planes_before_relaxing": "S₃, P at 0.5 Å, Mn₂ at 1.6 Å, P at 2.7 Å", "on_the_relaxed_bare_face": "each element's outermost atom lies at a depth of 0.0 Å for S, 0.5 Å for P and 1.6 Å for Mn", "space_group_note": "The group is that without the spins. The cell was relaxed in a magnetic order of lower symmetry.", "hse06_gap_eV": 2.99, "r2scan_rvv10_gap_without_spin_orbit_coupling_eV": 1.91, "spin_orbit_coupling_included": false, "bare_ionisation_energy_eV": 6.69, "bare_electron_affinity_eV": 3.7}, "film": {"formula": "MgSiAs2", "space_group": "I-42d", "lattice_lengths_A": [5.901, 5.901, 10.67], "face": "(100)", "cells_in_the_ending": 1, "outer_planes_before_relaxing": "MgSi, As₃ at 1.4 Å, As at 1.7 Å, Mg₂Si₂ at 3.0 Å (the cut goes through a plane of Mg₂Si₂, and leaves it partly filled, with MgSi)", "on_the_relaxed_bare_face": "each element's outermost atom lies at a depth of 0.0 Å for Mg, 0.3 Å for As and 1.0 Å for Si", "note": "The lattice lengths are the unstrained crystal's, and the bare levels the strained film's.", "hse06_gap_eV": 1.76, "r2scan_rvv10_gap_without_spin_orbit_coupling_eV": 1.47, "spin_orbit_coupling_included": true, "bare_ionisation_energy_eV": 5.34, "bare_electron_affinity_eV": 3.58}, "fit": "1 cell of MgSiAs₂(100) on 2 of MnPS₃(001), with [010] along [1-10], in 62.9 Å² and 124 atoms; the film is strained by +2.1% and −2.2% in the plane and +0.3% along its normal", "values": {"valence_offset_eV": 1.79, "conduction_offset_eV": 0.56, "work_of_separation_J_per_m2": 0.31, "shortest_distance_across_A": 2.85, "interface_dipole_eV": 0.44, "alignment": "staggered (type II), with the lower conduction edge in MnPS₃ and the higher valence edge in MgSiAs₂"}, "standard_errors": {}, "definitions": {"valence_offset_eV": "The film's valence edge less the substrate's.", "conduction_offset_eV": "The film's conduction edge less the substrate's.", "work_of_separation_J_per_m2": "The energy to part the interface into two relaxed slabs, with the film still strained.", "shortest_distance_across_A": "The shortest distance between an atom of the substrate and one of the film.", "interface_dipole_eV": "How far joining raises the film's levels against the substrate's, from where a common vacuum level puts them."}, "search": ["the learned potential PET-MAD, with D3's dispersion, relaxed 32 placings of 2 pairs of endings, and has a work of separation of 0.44 J/m² for this one", "MnPS₃ ends, before relaxing and in one cell of its face, in S₃, P at 0.5 Å, Mn₂ at 1.6 Å, P at 2.7 Å", "MgSiAs₂ ends, before relaxing and in one cell of its face, in MgSi, As₃ at 1.4 Å, As at 1.7 Å, Mg₂Si₂ at 3.0 Å (the cut goes through a plane of Mg₂Si₂, and leaves it partly filled, with MgSi)", "the potential has no spin, and was given Mg in place of Mn", "in the search, magnetic MnPS₃ kept its bulk's structure throughout"], "other_endings": ["in the same DFT with MgSiAs₂ ending in As₂, Mg₂Si₂ at 1.5 Å, As₃ at 2.9 Å (the cut goes through a plane of As₄, and leaves it partly filled, with As₂), which ranks 0.09 J/m² behind: valence offset +1.45 eV, conduction offset +0.22 eV, dipole +0.47 eV and work of separation 0.13 J/m², with a bare ionisation energy of 5.71 eV for MgSiAs₂ and As–S nearest across (its joined cell's furthest atom, of Mg, moved 1.44 Å; less sure, for a rearranged joined cell and a rearranged bare slab)"], "bonding": "shortest distance across 2.85 Å (Mg–S, the film's atom first); contacts within 1.17 times their covalent radii and 0.7 Å of both atoms' shortest: Mg–S 1.6 per nm² at 2.85 Å", "magnetism": ["bulk MnPS₃ is antiferromagnetic, with 4.4 µB on Mn, which came lowest from 10 collinear starts in VASP's r²SCAN before it was relaxed, though another nearly ties with it; longer and non-collinear orders weren't tried, and the real crystal's may differ", "in our DFT code's spheres, which differ from VASP's, its magnetic atoms nearest the interface have 4.3 µB on Mn, against 4.3 µB on Mn at the bare face; inside the slab they have 4.3 µB on Mn", "MnPS₃'s cells are counted as magnetic ones, and its slab's moments needn't cancel", "with spins started as in the bulk, the joined cell has 0.0 µB, and its parts 0.0"], "moments_of_the_structures_atoms_bohr_magnetons": [0.0, 0.0, -0.0, -0.0, 4.34, -4.34, -0.0, 0.0, 0.0, -0.0, -0.0, 0.0, -0.0, 0.0, 4.33, -4.33, -0.0, 0.0, 0.0, -0.0, -0.0, -0.0, 0.0, 0.0, 4.31, -4.32, -0.0, -0.0, 0.0, -0.0, 0.0, 0.0, -0.0, -0.0, 4.34, -4.34, -0.0, 0.0, 0.0, -0.0, -0.0, 0.0, -0.0, -0.0, 4.33, -4.33, -0.0, 0.0, 0.0, -0.0, 0.0, -0.0, 0.0, -0.0, 4.3, -4.31, -0.0, 0.0, -0.0, -0.0, -0.0, -0.0, 0.0, 0.0, 0.0, 0.0, -0.0, -0.0, -0.0, -0.0, 0.0, 0.0, 0.0, 0.0, -0.0, -0.0, -0.0, -0.0, 0.0, 0.0, 0.0, 0.0, 0.0, 0.0, -0.0, -0.0, 0.0, 0.0, 0.0, 0.0, 0.0, 0.0, -0.0, -0.0, 0.0, 0.0, 0.0, 0.0, 0.0, 0.0, 0.0, 0.0, 0.0, -0.0, -0.0, 0.0, 0.0, 0.0, 0.0, 0.0, 0.0, 0.0, 0.0, -0.0, 0.0, 0.0, -0.0, -0.0, 0.0, 0.0, 0.0, 0.0, 0.0, 0.0], "structure": {"cell_A": [[3.014, -5.219, 0.0], [9.041, 5.219, 0.0], [0.0, 0.0, 56.0]], "symbols": "S S S P Mn Mn P S S S S S S P Mn Mn P S S S S S S P Mn Mn P S S S S S S P Mn Mn P S S S S S S P Mn Mn P S S S S S S P Mn Mn P S S S Mg Si As As As As Mg Mg Si Si As As As As Mg Mg Si Si As As As As Mg Mg Si Si As As As As Mg Mg Si Si As As As As Mg Mg Si Si As As As As Mg Mg Si Si As As As As Mg Mg Si Si As As As As Mg Si", "substrate_atoms": 60, "positions_from_the_learned_potential_A": [[6.05, -1.7, 7.08], [3.03, -3.52, 7.08], [3.11, -0.0, 7.09], [5.07, -0.0, 7.6], [2.05, -1.74, 8.7], [5.07, -3.48, 8.7], [5.06, -0.0, 9.8], [1.0, -0.0, 10.31], [4.09, 1.7, 10.32], [4.09, -1.7, 10.32], [2.01, -1.7, 13.58], [5.02, -3.52, 13.58], [5.1, -0.0, 13.59], [1.03, 0.0, 14.1], [4.04, -1.74, 15.2], [4.04, 1.74, 15.2], [1.02, 0.0, 16.29], [2.98, -0.0, 16.81], [3.06, -3.52, 16.81], [6.07, -1.7, 16.81], [3.99, -1.7, 20.08], [3.99, 1.7, 20.08], [1.06, -0.0, 20.08], [3.02, -0.0, 20.6], [6.03, -1.74, 21.69], [3.01, -3.48, 21.69], [3.01, 0.0, 22.79], [4.97, 0.0, 23.3], [5.05, -3.52, 23.31], [2.03, -1.7, 23.31], [9.06, 3.52, 7.08], [6.05, 1.7, 7.08], [9.14, 0.0, 7.09], [11.1, 0.0, 7.6], [8.08, -1.74, 8.7], [8.08, 1.74, 8.7], [11.09, -0.0, 9.8], [7.02, 0.0, 10.31], [10.11, 1.7, 10.32], [7.1, 3.52, 10.32], [8.03, -1.7, 13.58], [8.03, 1.7, 13.58], [11.12, -0.0, 13.59], [7.06, -0.0, 14.1], [7.05, 3.48, 15.2], [10.07, 1.74, 15.2], [7.05, -0.0, 16.29], [9.01, -0.0, 16.81], [6.07, 1.7, 16.81], [9.09, 3.52, 16.81], [7.01, 3.52, 20.08], [10.02, 1.7, 20.08], [7.08, -0.0, 20.08], [9.04, 0.0, 20.6], [9.04, 3.48, 21.69], [6.03, 1.74, 21.69], [9.04, -0.0, 22.79], [11.0, 0.0, 23.3], [8.06, 1.7, 23.31], [8.06, -1.7, 23.31], [5.9, -2.39, 47.35], [6.82, 3.64, 48.92], [8.42, 4.51, 47.51], [9.02, -0.02, 47.27], [3.48, -1.88, 47.48], [5.11, 1.63, 47.18], [8.91, 2.39, 45.95], [3.55, -4.04, 45.92], [4.32, -0.33, 45.94], [8.25, -1.68, 45.73], [6.26, -0.98, 44.63], [2.56, 0.18, 44.41], [6.98, 3.11, 44.29], [10.74, 1.67, 44.16], [5.87, -2.91, 42.89], [6.63, 1.0, 42.89], [10.4, -0.3, 42.89], [2.1, -1.61, 42.89], [9.26, 4.27, 41.63], [8.63, 0.16, 41.41], [3.88, -2.06, 41.41], [4.74, 1.66, 41.2], [8.88, 2.31, 39.93], [3.62, -4.22, 39.93], [4.37, -0.3, 39.94], [8.13, -1.61, 39.93], [6.25, -0.95, 38.67], [2.6, 0.16, 38.45], [6.89, 3.16, 38.45], [10.77, 1.66, 38.24], [5.87, -2.91, 36.98], [6.63, 1.0, 36.97], [10.4, -0.3, 36.98], [2.1, -1.61, 36.97], [9.26, 4.27, 35.71], [8.63, 0.16, 35.5], [3.88, -2.06, 35.49], [4.74, 1.66, 35.28], [8.88, 2.31, 34.02], [3.62, -4.22, 34.02], [4.37, -0.3, 34.02], [8.13, -1.61, 34.02], [6.25, -0.95, 32.75], [2.6, 0.16, 32.54], [6.89, 3.16, 32.54], [10.77, 1.66, 32.32], [5.87, -2.91, 31.06], [6.63, 1.0, 31.06], [10.4, -0.3, 31.06], [2.1, -1.61, 31.06], [9.26, 4.24, 29.8], [8.63, 0.15, 29.6], [3.84, -1.96, 29.45], [4.81, 1.81, 29.49], [8.78, 2.27, 28.04], [3.75, -4.39, 28.02], [4.62, -0.06, 28.15], [8.27, -1.6, 28.04], [6.25, -1.15, 26.85], [2.89, 0.27, 26.58], [6.94, 3.29, 26.53], [10.81, 1.47, 26.44], [6.42, 1.06, 25.44], [2.58, -1.89, 27.23]], "relaxed_positions_A": [[6.05, -1.7, 7.08], [3.03, -3.52, 7.08], [3.11, 0.0, 7.09], [5.07, 0.0, 7.6], [2.05, -1.74, 8.7], [5.07, -3.48, 8.7], [5.06, 0.0, 9.8], [1.0, 0.0, 10.31], [4.09, 1.7, 10.32], [4.09, -1.7, 10.32], [2.01, -1.7, 13.58], [5.02, -3.52, 13.58], [5.1, 0.0, 13.59], [1.03, 0.0, 14.1], [4.04, -1.74, 15.2], [4.04, 1.74, 15.2], [1.02, 0.0, 16.29], [2.98, 0.0, 16.81], [3.06, -3.52, 16.81], [6.07, -1.7, 16.81], [3.99, -1.69, 20.08], [3.99, 1.7, 20.05], [1.06, 0.01, 20.09], [3.02, 0.01, 20.61], [6.03, -1.76, 21.67], [3.01, -3.47, 21.71], [2.98, 0.02, 22.82], [4.99, 0.01, 23.27], [5.03, -3.49, 23.32], [2.03, -1.69, 23.34], [9.06, 3.52, 7.08], [6.05, 1.7, 7.08], [9.14, 0.0, 7.09], [11.1, 0.0, 7.6], [8.08, -1.74, 8.7], [8.08, 1.74, 8.7], [11.09, 0.0, 9.8], [7.02, 0.0, 10.31], [10.11, 1.7, 10.32], [7.1, 3.52, 10.32], [8.03, -1.7, 13.58], [8.03, 1.7, 13.58], [11.12, 0.0, 13.59], [7.06, 0.0, 14.1], [7.05, 3.48, 15.2], [10.07, 1.74, 15.2], [7.05, 0.0, 16.29], [9.01, 0.0, 16.81], [6.07, 1.7, 16.81], [9.09, 3.52, 16.81], [7.02, 3.53, 20.06], [10.01, 1.71, 20.09], [7.08, 0.0, 20.07], [9.04, 0.0, 20.6], [9.05, 3.5, 21.7], [6.02, 1.75, 21.64], [9.06, -0.04, 22.8], [11.02, -0.03, 23.29], [8.05, 1.65, 23.36], [8.04, -1.73, 23.28], [5.91, -2.39, 47.34], [6.82, 3.64, 48.92], [8.43, 4.51, 47.51], [9.03, -0.02, 47.27], [3.48, -1.88, 47.48], [5.11, 1.63, 47.18], [8.91, 2.39, 45.95], [3.55, -4.04, 45.92], [4.32, -0.33, 45.94], [8.25, -1.68, 45.73], [6.26, -0.98, 44.63], [2.57, 0.18, 44.41], [6.99, 3.11, 44.28], [10.74, 1.66, 44.16], [5.87, -2.92, 42.89], [6.64, 1.0, 42.89], [10.4, -0.3, 42.89], [2.11, -1.61, 42.89], [9.27, 4.26, 41.62], [8.63, 0.15, 41.41], [3.88, -2.06, 41.41], [4.75, 1.66, 41.2], [8.88, 2.3, 39.93], [3.62, -4.22, 39.93], [4.37, -0.3, 39.93], [8.14, -1.61, 39.93], [6.25, -0.96, 38.67], [2.6, 0.15, 38.45], [6.89, 3.15, 38.45], [10.77, 1.66, 38.24], [5.87, -2.92, 36.97], [6.64, 1.0, 36.97], [10.4, -0.3, 36.98], [2.11, -1.61, 36.97], [9.27, 4.26, 35.71], [8.63, 0.15, 35.49], [3.88, -2.06, 35.49], [4.75, 1.66, 35.28], [8.88, 2.3, 34.02], [3.62, -4.22, 34.02], [4.37, -0.3, 34.02], [8.14, -1.61, 34.01], [6.25, -0.96, 32.75], [2.6, 0.15, 32.54], [6.89, 3.15, 32.53], [10.77, 1.66, 32.32], [5.87, -2.92, 31.06], [6.64, 1.0, 31.06], [10.4, -0.3, 31.06], [2.11, -1.61, 31.06], [9.27, 4.24, 29.8], [8.63, 0.16, 29.58], [3.85, -1.96, 29.45], [4.82, 1.8, 29.48], [8.78, 2.28, 28.04], [3.76, -4.39, 28.03], [4.6, -0.08, 28.16], [8.27, -1.6, 28.04], [6.22, -1.19, 26.86], [2.9, 0.28, 26.55], [6.94, 3.34, 26.49], [10.82, 1.47, 26.43], [6.39, 1.05, 25.6], [2.62, -1.88, 27.18]], "largest_force_eV_per_A": 0.062}, "notes_on_the_results": {"known_limit": "Our DFT code often warns that a k-mesh, which is shifted off Γ, lacks the crystal's symmetry. For 107 bulk crystals with that warning, the HSE06 gaps were within 0.1 eV of VASP's. Its effect on the slabs is untested. ", "warnings": ["MgSiAs₂'s bare levels, and so the dipole, are those of its partly filled plane, and may be far from a real surface's. So may the line-up, where the crystals hardly bond.", "The joined cell has rearranged, moving an atom of Si in MgSiAs₂ by 2.1 Å, and another search could end elsewhere.", "Alone, the slab of MgSiAs₂ has rearranged, moving an atom of Si by 2.0 Å, much as in the joined cell. Its bare levels are that slab's, and the work is measured against it."]}, "run_times": ["structure search with the learned potential PET-MAD and D3 (124 atoms): 215 s on 16 vCPUs (Intel Xeon).", "r²SCAN+rVV10 potentials and edges of a bulk crystal in our DFT code, 2 runs (8 to 10 atoms): 14 to 22 s each on 16 vCPUs (AMD EPYC, Intel Xeon).", "HSE06 band edges of a bulk crystal in our DFT code, 2 runs (8 to 10 atoms): 16 to 52 s each on 16 vCPUs (AMD EPYC).", "r²SCAN+rVV10 relaxation of a slab in our DFT code, 5 runs (60 to 124 atoms): 95 to 1,091 s each on 16 vCPUs (AMD EPYC, Intel Xeon).", "r²SCAN+rVV10 single point of a slab in our DFT code, 5 runs (60 to 124 atoms): 49 to 445 s each on 16 vCPUs (AMD EPYC, Intel Xeon)."]}